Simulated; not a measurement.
{"material": "P-4m2 AlInP₂(100) [zincblende (110)] on P-3m1 CaMg₂Sb₂(0001)", "family": "junctions of semiconductors and insulators", "design": {"substrate": "CaMg2Sb2", "film": "AlInP2", "fit": 1}, "method": "One abrupt interface between two stoichiometric slabs in vacuum, at 0 K, with the film strained to the substrate. Indices are on the axes of each space group's standard setting. Each crystal was relaxed beforehand in r²SCAN+rVV10 in VASP. The learned potential PET-MAD ranked its faces and endings, and with D3 chose the arrangement, and but for magnetic metals and some other magnets set the film's thinning and inner displacements and each slab's far face, which DFT holds as they are. r²SCAN+rVV10 in our DFT code (PAW, 480 eV, dipole correction) relaxed up to 6 Å on each side of the interface, and the same atoms of each slab alone, for up to three pairs of endings. The values are those of the pair with the highest work of separation less the cost of its two cuts, which is the potential's less what the bare slabs gain in DFT. Band edges are those of the unstrained bulk crystals in HSE06, plus any spin–orbit shift from r²SCAN in VASP, lined up by the atoms' potentials in each slab's middle, and followed to the interface along any field there.", "check_against_measurements": {"summary": "The valence offsets were compared with published measurements on 103 pairs, whatever face was measured, and the conduction offsets on 40, many of them derived from measured gaps. They were 0.91 and 0.93 eV off (root mean square). Half of the valence offsets were within 0.38 eV, but 19 missed by over 1 eV, and the worst by 3.9 eV. Sorted afterwards, those with a face that is said to be made neutral by a partly filled plane, or with a warning of a field, did no better than predicting no change, and those with a gap of over 6 eV were about 1.2 eV off. The work and the dipole are unchecked. About a fifth of the library was added after this comparison: most of its magnets, ordered alloys and semimetals, every crystal of over 24 atoms, and those with Pr, Nd or a noble gas.", "properties": {"valence offset": {"bar": "missed, with a mean error in a change of 0.92 eV, against a bar of 0.35 and 1.76 for predicting no change", "least_change_taken_as_resolved": "0.95 eV"}, "conduction offset": {"bar": "missed, with a mean error in a change of 0.70 eV, against a bar of 0.35 and 1.42 for predicting no change", "least_change_taken_as_resolved": "0.95 eV"}}}, "warnings": ["Under this face, AlInP₂'s ordered cell has planes with unlike shares of In and Al, where a random alloy's are alike. So its bare levels and the values belong to this ordering and ending, and needn't be the alloy's.", "AlInP₂ is a small ordered cell, which stands for a crystal whose mixed atoms are usually disordered. Its gap and band edges may differ from a random one's by a few tenths of an eV.", "Nothing tests how far the two crystals would react in time, or whether this interface could be grown. Other faces, endings or oxygen contents can give very different values."], "substrate": {"formula": "CaMg2Sb2", "space_group": "P-3m1", "lattice_lengths_A": [4.652, 4.652, 7.538], "face": "(0001)", "cells_in_the_ending": 1, "outer_planes_before_relaxing": "Mg, Sb at 0.9 Å, Ca at 2.8 Å", "on_the_relaxed_bare_face": "each element's outermost atom lies at a depth of 0.0 Å for Mg, 0.6 Å for Sb and 2.6 Å for Ca", "hse06_gap_eV": 1.17, "r2scan_rvv10_gap_without_spin_orbit_coupling_eV": 1.15, "spin_orbit_coupling_included": true, "bare_ionisation_energy_eV": 3.88, "bare_electron_affinity_eV": 2.71}, "film": {"formula": "AlInP2", "space_group": "P-4m2", "lattice_lengths_A": [4.0, 4.0, 5.688], "face": "(100)", "cells_in_the_ending": 1, "outer_planes_before_relaxing": "InP, AlP at 2.0 Å", "on_the_relaxed_bare_face": "each element's outermost atom lies at a depth of 0.0 Å for P, 0.6 Å for In and 2.1 Å for Al", "note": "The lattice lengths are the unstrained crystal's, and the bare levels the strained film's.", "hse06_gap_eV": 2.19, "r2scan_rvv10_gap_without_spin_orbit_coupling_eV": 1.84, "spin_orbit_coupling_included": true, "bare_ionisation_energy_eV": 5.84, "bare_electron_affinity_eV": 3.66}, "fit": "4 cells of AlInP₂(100) on 5 of CaMg₂Sb₂(0001), with [010] along [1-100], in 93.7 Å² and 155 atoms; the film is strained by +2.2% and +0.7% in the plane and −1.0% along its normal", "values": {"valence_offset_eV": -0.93, "conduction_offset_eV": 0.09, "work_of_separation_J_per_m2": 0.88, "shortest_distance_across_A": 2.49, "interface_dipole_eV": 1.04, "alignment": "between types I and II, as the two conduction edges are nearly level"}, "standard_errors": {}, "definitions": {"valence_offset_eV": "The film's valence edge less the substrate's.", "conduction_offset_eV": "The film's conduction edge less the substrate's.", "work_of_separation_J_per_m2": "The energy to part the interface into two relaxed slabs, with the film still strained.", "shortest_distance_across_A": "The shortest distance between an atom of the substrate and one of the film.", "interface_dipole_eV": "How far joining raises the film's levels against the substrate's, from where a common vacuum level puts them."}, "search": ["the learned potential PET-MAD, with D3's dispersion, relaxed 32 placings of 2 pairs of endings, and has a work of separation of 0.93 J/m² for this one", "CaMg₂Sb₂ ends, before relaxing and in one cell of its face, in Mg, Sb at 0.9 Å, Ca at 2.8 Å", "AlInP₂ ends, before relaxing and in one cell of its face, in InP, AlP at 2.0 Å", "AlInP₂'s indices are on its ordered cell's axes, and its (100) is the (110) face of its parent zincblende"], "other_endings": ["in the same DFT with AlInP₂ ending in AlP, InP at 2.0 Å, which ranks 0.03 J/m² behind: valence offset −0.94 eV, conduction offset +0.07 eV, dipole +1.19 eV and work of separation 0.85 J/m², with a bare ionisation energy of 6.01 eV for AlInP₂ and P–Mg nearest across (its joined cell's furthest atom, of Mg, moved 0.75 Å)"], "bonding": "shortest distance across 2.49 Å (P–Mg, the film's atom first); contacts within 1.17 times their covalent radii and 0.7 Å of both atoms' shortest: P–Mg 4.3 per nm² at 2.49–2.73 Å, In–Sb 3.2 per nm² at 2.92–3.02 Å, In–Mg 2.1 per nm² at 3.15–3.31 Å", "structure": {"cell_A": [[0.0, 8.057, 0.0], [-11.63, -4.029, 0.0], [0.0, 0.0, 53.76]], "symbols": "Mg Sb Ca Sb Mg Mg Sb Ca Sb Mg Mg Sb Ca Sb Mg Mg Sb Ca Sb Mg Mg Sb Ca Sb Mg Mg Sb Ca Sb Mg Mg Sb Ca Sb Mg Mg Sb Ca Sb Mg Mg Sb Ca Sb Mg Mg Sb Ca Sb Mg Mg Sb Ca Sb Mg Mg Sb Ca Sb Mg Mg Sb Ca Sb Mg Mg Sb Ca Sb Mg Mg Sb Ca Sb Mg Al P In P Al P In P Al P In P Al P In P Al P In P Al P In P Al P In P Al P In P Al P In P Al P In P Al P In P Al P In P Al P In P Al P In P Al P In P Al P In P Al P In P Al P In P Al P In P Al P In P", "substrate_atoms": 75, "positions_from_the_learned_potential_A": [[-6.98, 1.35, 6.59], [-9.3, 2.69, 7.19], [-9.3, 0.0, 9.14], [-6.98, 1.34, 10.97], [-9.3, 2.69, 11.9], [-6.98, 1.34, 13.88], [-9.3, 2.69, 14.8], [-9.3, 0.0, 16.66], [-6.98, 1.34, 18.51], [-9.3, 2.69, 19.44], [-6.98, 1.34, 21.41], [-9.31, 2.68, 22.34], [-9.28, 0.03, 24.25], [-7.14, 1.31, 26.4], [-9.66, 2.85, 26.8], [-2.33, 1.35, 6.59], [-4.65, 2.69, 7.19], [-4.65, 0.0, 9.14], [-2.33, 1.34, 10.97], [-4.65, 2.69, 11.9], [-2.33, 1.34, 13.88], [-4.65, 2.69, 14.8], [-4.65, 0.0, 16.66], [-2.33, 1.34, 18.51], [-4.65, 2.69, 19.44], [-2.33, 1.34, 21.41], [-4.66, 2.67, 22.33], [-4.7, 0.02, 24.14], [-2.21, 1.4, 26.22], [-4.78, 2.85, 26.85], [-4.65, 5.38, 6.59], [-6.98, -1.34, 7.19], [-6.97, 4.03, 9.14], [-4.65, 5.37, 10.97], [-6.98, -1.34, 11.9], [-4.65, 5.37, 13.88], [-6.98, -1.34, 14.8], [-6.98, 4.03, 16.66], [-4.65, 5.37, 18.51], [-6.98, -1.34, 19.44], [-4.65, 5.37, 21.41], [-6.99, -1.33, 22.32], [-7.01, 4.01, 24.15], [-4.63, 5.33, 25.57], [-6.26, -1.27, 27.2], [-9.31, -2.68, 6.59], [-0.0, 2.69, 7.19], [-11.63, -4.03, 9.14], [-9.3, -2.69, 10.97], [0.0, 2.69, 11.9], [-9.3, -2.69, 13.88], [0.0, 2.69, 14.8], [0.0, 0.0, 16.66], [-9.3, -2.69, 18.51], [0.0, 2.69, 19.44], [-9.3, -2.69, 21.41], [-11.61, -1.36, 22.34], [-0.0, 0.01, 24.19], [-8.95, -2.58, 26.12], [-11.34, -1.21, 27.03], [-0.0, 5.38, 6.59], [-2.33, 6.72, 7.19], [-2.32, 4.03, 9.14], [-11.63, 1.34, 10.97], [-2.33, 6.71, 11.9], [-11.63, 1.34, 13.88], [-2.33, 6.71, 14.8], [-2.33, 4.03, 16.66], [-11.63, 1.34, 18.51], [-2.33, 6.71, 19.44], [-11.63, 1.34, 21.41], [-2.33, 6.73, 22.31], [-2.28, 4.0, 24.11], [-0.14, 5.36, 25.89], [-2.47, 6.68, 26.64], [-0.16, 7.17, 46.51], [-1.19, 1.12, 47.17], [-2.69, 1.12, 45.08], [-10.06, 3.14, 44.93], [-11.43, 3.14, 42.97], [-1.12, 1.12, 43.03], [-2.7, 1.12, 41.02], [-10.08, 3.14, 41.02], [-11.42, 3.13, 39.04], [-1.1, 1.11, 39.04], [-2.7, 1.12, 37.06], [-10.08, 3.14, 37.06], [-11.42, 3.13, 35.08], [-1.1, 1.11, 35.08], [-2.67, 1.11, 33.06], [-10.05, 3.13, 33.13], [-11.37, 3.13, 31.15], [-1.07, 1.1, 31.05], [-2.69, 1.12, 29.09], [-10.02, 3.08, 29.27], [-5.98, 3.14, 46.51], [-7.01, 5.15, 47.17], [-8.5, -2.91, 45.08], [-4.24, 3.14, 44.93], [-5.62, 3.14, 42.97], [-6.94, 5.15, 43.03], [-8.51, -2.91, 41.02], [-4.26, 3.14, 41.02], [-5.6, 3.13, 39.04], [-6.91, 5.14, 39.04], [-8.51, -2.91, 37.06], [-4.26, 3.14, 37.06], [-5.6, 3.13, 35.08], [-6.91, 5.14, 35.08], [-8.48, -2.91, 33.05], [-4.26, 3.12, 33.12], [-5.64, 3.13, 31.18], [-6.9, 5.17, 31.0], [-8.72, -2.85, 29.12], [-4.28, 3.07, 29.29], [-0.16, 3.14, 46.51], [-1.19, 5.15, 47.17], [-2.69, 5.15, 45.08], [-10.06, -0.89, 44.93], [-11.43, -0.89, 42.97], [-1.12, 5.15, 43.03], [-2.7, 5.15, 41.02], [-10.08, -0.89, 41.02], [-11.42, -0.9, 39.04], [-1.1, 5.14, 39.04], [-2.7, 5.15, 37.06], [-10.08, -0.89, 37.06], [-11.42, -0.9, 35.08], [-1.1, 5.14, 35.08], [-2.71, 5.14, 33.15], [-10.07, -0.91, 33.14], [-11.41, -0.89, 31.19], [-1.08, 5.16, 31.16], [-2.96, 5.12, 29.52], [-10.16, -0.81, 29.25], [-5.98, -0.89, 46.51], [-7.01, 1.12, 47.17], [-8.5, 1.12, 45.08], [-4.24, -0.89, 44.93], [-5.62, -0.89, 42.97], [-6.94, 1.12, 43.03], [-8.51, 1.12, 41.02], [-4.26, -0.89, 41.02], [-5.6, -0.9, 39.04], [-6.91, 1.11, 39.04], [-8.51, 1.12, 37.06], [-4.26, -0.89, 37.06], [-5.6, -0.9, 35.08], [-6.91, 1.11, 35.08], [-8.51, 1.1, 33.08], [-4.24, -0.89, 33.12], [-5.55, -0.91, 31.14], [-6.87, 1.08, 31.11], [-8.45, 1.09, 29.13], [-4.33, -0.88, 29.09]], "relaxed_positions_A": [[-6.98, 1.35, 6.59], [-9.3, 2.69, 7.19], [-9.3, 0.0, 9.14], [-6.98, 1.34, 10.97], [-9.3, 2.69, 11.9], [-6.98, 1.34, 13.88], [-9.3, 2.69, 14.8], [-9.3, 0.0, 16.66], [-6.98, 1.34, 18.51], [-9.3, 2.69, 19.44], [-6.98, 1.34, 21.41], [-9.31, 2.68, 22.36], [-9.28, 0.03, 24.25], [-7.14, 1.32, 26.42], [-9.66, 2.86, 26.81], [-2.33, 1.35, 6.59], [-4.65, 2.69, 7.19], [-4.65, 0.0, 9.14], [-2.33, 1.34, 10.97], [-4.65, 2.69, 11.9], [-2.33, 1.34, 13.88], [-4.65, 2.69, 14.8], [-4.65, 0.0, 16.66], [-2.33, 1.34, 18.51], [-4.65, 2.69, 19.44], [-2.33, 1.34, 21.41], [-4.66, 2.66, 22.34], [-4.69, 0.01, 24.13], [-2.2, 1.41, 26.25], [-4.77, 2.86, 26.87], [-4.65, 5.38, 6.59], [-6.98, -1.34, 7.19], [-6.97, 4.03, 9.14], [-4.65, 5.37, 10.97], [-6.98, -1.34, 11.9], [-4.65, 5.37, 13.88], [-6.98, -1.34, 14.8], [-6.98, 4.03, 16.66], [-4.65, 5.37, 18.51], [-6.98, -1.34, 19.44], [-4.65, 5.37, 21.41], [-6.99, -1.33, 22.32], [-7.0, 4.02, 24.15], [-4.62, 5.33, 25.6], [-6.27, -1.28, 27.22], [-9.31, -2.68, 6.59], [-0.0, 2.69, 7.19], [-11.63, -4.03, 9.14], [-9.3, -2.69, 10.97], [0.0, 2.69, 11.9], [-9.3, -2.69, 13.88], [0.0, 2.69, 14.8], [0.0, 0.0, 16.66], [-9.3, -2.69, 18.51], [0.0, 2.69, 19.44], [-9.3, -2.69, 21.41], [-11.61, -1.36, 22.35], [-0.02, -0.0, 24.18], [-8.93, -2.58, 26.13], [-11.33, -1.22, 27.04], [-0.0, 5.38, 6.59], [-2.33, 6.72, 7.19], [-2.32, 4.03, 9.14], [-11.63, 1.34, 10.97], [-2.33, 6.71, 11.9], [-11.63, 1.34, 13.88], [-2.33, 6.71, 14.8], [-2.33, 4.03, 16.66], [-11.63, 1.34, 18.51], [-2.33, 6.71, 19.44], [-11.63, 1.34, 21.41], [-2.32, 6.73, 22.31], [-2.28, 4.0, 24.11], [-0.14, 5.36, 25.9], [-2.46, 6.69, 26.65], [-0.17, 7.17, 46.54], [-1.2, 1.13, 47.2], [-2.7, 1.13, 45.11], [-10.07, 3.14, 44.96], [-11.44, 3.14, 43.0], [-1.13, 1.13, 43.05], [-2.71, 1.12, 41.05], [-10.09, 3.14, 41.05], [-11.43, 3.13, 39.07], [-1.11, 1.11, 39.07], [-2.71, 1.12, 37.09], [-10.09, 3.14, 37.09], [-11.43, 3.13, 35.11], [-1.11, 1.11, 35.11], [-2.68, 1.12, 33.08], [-10.06, 3.13, 33.16], [-11.37, 3.13, 31.17], [-1.07, 1.1, 31.07], [-2.71, 1.11, 29.11], [-10.03, 3.09, 29.27], [-5.99, 3.14, 46.54], [-7.02, 5.16, 47.2], [-8.51, -2.9, 45.11], [-4.25, 3.14, 44.96], [-5.63, 3.14, 43.0], [-6.95, 5.16, 43.05], [-8.52, -2.91, 41.05], [-4.27, 3.14, 41.05], [-5.61, 3.13, 39.07], [-6.92, 5.14, 39.07], [-8.52, -2.91, 37.09], [-4.27, 3.14, 37.09], [-5.61, 3.13, 35.11], [-6.92, 5.14, 35.11], [-8.48, -2.91, 33.07], [-4.27, 3.13, 33.15], [-5.64, 3.13, 31.2], [-6.91, 5.17, 31.03], [-8.71, -2.85, 29.13], [-4.29, 3.07, 29.3], [-0.17, 3.14, 46.54], [-1.2, 5.16, 47.2], [-2.7, 5.15, 45.11], [-10.07, -0.89, 44.96], [-11.44, -0.89, 43.0], [-1.13, 5.16, 43.05], [-2.71, 5.15, 41.05], [-10.09, -0.89, 41.05], [-11.43, -0.9, 39.07], [-1.11, 5.14, 39.07], [-2.71, 5.15, 37.09], [-10.09, -0.89, 37.09], [-11.43, -0.9, 35.11], [-1.11, 5.14, 35.11], [-2.72, 5.14, 33.15], [-10.07, -0.91, 33.16], [-11.41, -0.89, 31.2], [-1.08, 5.16, 31.17], [-2.95, 5.12, 29.52], [-10.15, -0.8, 29.26], [-5.99, -0.88, 46.54], [-7.02, 1.13, 47.2], [-8.51, 1.13, 45.11], [-4.25, -0.89, 44.96], [-5.63, -0.89, 43.0], [-6.95, 1.13, 43.05], [-8.52, 1.12, 41.05], [-4.27, -0.89, 41.05], [-5.61, -0.9, 39.07], [-6.92, 1.11, 39.07], [-8.52, 1.12, 37.09], [-4.27, -0.89, 37.09], [-5.61, -0.9, 35.11], [-6.92, 1.11, 35.11], [-8.51, 1.1, 33.1], [-4.25, -0.89, 33.15], [-5.55, -0.91, 31.17], [-6.88, 1.08, 31.13], [-8.44, 1.1, 29.13], [-4.34, -0.88, 29.11]], "largest_force_eV_per_A": 0.021}, "run_times": ["structure search with the learned potential PET-MAD and D3 (155 atoms): 465 s on 16 vCPUs (AMD EPYC).", "r²SCAN+rVV10 potentials and edges of a bulk crystal in our DFT code, 2 runs (4 to 5 atoms): 5 to 6 s each on 16 vCPUs (AMD EPYC, Intel Xeon).", "HSE06 band edges of a bulk crystal in our DFT code, 2 runs (4 to 5 atoms): 7 s each on 16 vCPUs (AMD EPYC).", "r²SCAN+rVV10 relaxation of a slab in our DFT code, 5 runs (75 to 155 atoms): 71 to 360 s each on 16 vCPUs (Intel Xeon).", "r²SCAN+rVV10 single point of a slab in our DFT code, 5 runs (75 to 155 atoms): 53 to 319 s each on 16 vCPUs (AMD EPYC, Intel Xeon)."]}